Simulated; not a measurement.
{"formula": "Nb2Ni12P7", "space_group": "P-6", "property": "Bader charges", "method": {"name": "r²SCAN, with Bader's analysis of the density", "program": "our DFT code", "known_error": "In our tests on over 100 crystals, our DFT code's and VASP's mean charges of an element differed by 0.01 e in the median, and by about 0.3 e at most, in perchlorates, where our DFT code's match a calculation with all the electrons."}, "notes": ["Sites are numbered by element in the order of the structure's list, and are given only where an element's atoms differ by 0.05 e or more.", "A Bader charge is not an oxidation state: in a salt it's usually smaller, and in an alloy it also counts how the atoms share the space.", "Our own script averages the atoms' charges, and gives any maximum of the density on a bond between two like atoms of a non-metal or metalloid to those atoms.", "Electrons between the atoms, as in an electride, count as an atom's unless the density has a maximum there."], "structure": {"cell": {"a": 8.943, "c": 3.465}, "sites": [["Nb", "1a", 0, 0, 0], ["Nb", "1d", "1/3", "2/3", 0.5], ["Ni", "3j", 0.0915, 0.3865, 0], ["Ni", "3j", 0.3908, 0.2243, 0], ["Ni", "3k", 0.06, 0.7669, 0.5], ["Ni", "3k", 0.5325, 0.1165, 0.5], ["P", "1e", "2/3", "1/3", 0], ["P", "3j", 0.0903, 0.6266, 0], ["P", "3k", 0.2477, 0.0463, 0.5]], "relaxed_in": "r²SCAN", "starting_structure": "a guess, made by putting other elements into another crystal's structure, and relaxing or resizing it with learned potentials"}, "values": {"mean_charges_e": {"Nb": 1.36, "Ni": 0.14, "P": -0.63}, "charges_of_unlike_sites_e": {"Ni1": 0.08, "Ni2": 0.1, "Ni3": 0.06, "Ni4": 0.32, "P1": -0.39, "P2": -0.65, "P3": -0.68}, "mean_basin_volumes_Å3": {"Nb": 13.3, "Ni": 9.9, "P": 13.5}}, "ground_state": {"method": "r²SCAN", "program": "our DFT code", "energy_above_hull_meV_per_atom": 0, "magnetic_order": "none"}, "run_times": {"this_property": ["Our DFT code, r²SCAN single point with Bader charges (21 atoms, 504 k-points): 66 s on 16 vCPUs (Intel Xeon)."]}}